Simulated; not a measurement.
{"material": "Pnma YF₃(010) on F-43m SiC(110)", "family": "junctions of semiconductors and insulators", "design": {"substrate": "SiC", "film": "YF3", "fit": 1}, "method": "One abrupt interface between two stoichiometric slabs in vacuum, at 0 K, with the film strained to the substrate. Indices are on the axes of each space group's standard setting. Each crystal was relaxed beforehand in r²SCAN+rVV10 in VASP. The learned potential PET-MAD ranked its faces and endings, and with D3 chose the arrangement, and but for magnetic metals and some other magnets set the film's thinning and inner displacements and each slab's far face, which DFT holds as they are. r²SCAN+rVV10 in our DFT code (PAW, 480 eV, dipole correction) relaxed up to 6 Å on each side of the interface, and the same atoms of each slab alone, for up to three pairs of endings. The values are those of the pair with the highest work of separation less the cost of its two cuts, which is the potential's less what the bare slabs gain in DFT. Band edges are those of the unstrained bulk crystals in HSE06, plus any spin–orbit shift from r²SCAN in VASP, lined up by the atoms' potentials in each slab's middle, and followed to the interface along any field there.", "check_against_measurements": {"summary": "The valence offsets were compared with published measurements on 103 pairs, whatever face was measured, and the conduction offsets on 40, many of them derived from measured gaps. They were 0.91 and 0.93 eV off (root mean square). Half of the valence offsets were within 0.38 eV, but 19 missed by over 1 eV, and the worst by 3.9 eV. Sorted afterwards, those with a face that is said to be made neutral by a partly filled plane, or with a warning of a field, did no better than predicting no change, and those with a gap of over 6 eV were about 1.2 eV off. The work and the dipole are unchecked. About a fifth of the library was added after this comparison: most of its magnets, ordered alloys and semimetals, every crystal of over 24 atoms, and those with Pr, Nd or a noble gas.", "properties": {"valence offset": {"bar": "missed, with a mean error in a change of 0.92 eV, against a bar of 0.35 and 1.76 for predicting no change", "least_change_taken_as_resolved": "0.95 eV"}, "conduction offset": {"bar": "missed, with a mean error in a change of 0.70 eV, against a bar of 0.35 and 1.42 for predicting no change", "least_change_taken_as_resolved": "0.95 eV"}}}, "known_limit": "Our DFT code often warns that a k-mesh, which is shifted off Γ, lacks the crystal's symmetry. For 107 bulk crystals with that warning, the HSE06 gaps were within 0.1 eV of VASP's. Its effect on the slabs is untested.", "warnings": ["Nothing tests how far the two crystals would react in time, or whether this interface could be grown. Other faces, endings or oxygen contents can give very different values."], "substrate": {"formula": "SiC", "space_group": "F-43m", "lattice_lengths_A": [4.35, 4.35, 4.35], "face": "(110)", "cells_in_the_ending": 1, "outer_planes_before_relaxing": "SiC, SiC at 1.5 Å", "on_the_relaxed_bare_face": "each element's outermost atom lies at a depth of 0.0 Å for C and 0.2 Å for Si", "hse06_gap_eV": 2.22, "r2scan_rvv10_gap_without_spin_orbit_coupling_eV": 1.68, "spin_orbit_coupling_included": false, "bare_ionisation_energy_eV": 6.72, "bare_electron_affinity_eV": 4.49}, "film": {"formula": "YF3", "space_group": "Pnma", "lattice_lengths_A": [6.37, 6.835, 4.34], "face": "(010)", "cells_in_the_ending": 1, "outer_planes_before_relaxing": "F₂, Y₂F₂ at 1.3 Å, F₂ at 2.6 Å", "on_the_relaxed_bare_face": "each element's outermost atom lies at a depth of 0.0 Å for F and 1.3 Å for Y", "note": "The lattice lengths are the unstrained crystal's, and the bare levels the strained film's.", "hse06_gap_eV": 10.31, "r2scan_rvv10_gap_without_spin_orbit_coupling_eV": 8.72, "spin_orbit_coupling_included": true, "bare_ionisation_energy_eV": 10.91, "bare_electron_affinity_eV": 0.59}, "fit": "1 cell of YF₃(010) on 2 of SiC(110), with [001] along [001], in 26.8 Å² and 96 atoms; the film is strained by +0.2% and −3.4% in the plane and +1.5% along its normal", "values": {"valence_offset_eV": -5.63, "conduction_offset_eV": 2.46, "work_of_separation_J_per_m2": 1.54, "shortest_distance_across_A": 1.76, "interface_dipole_eV": -1.44, "alignment": "straddling (type I), with the lower conduction edge in SiC and the higher valence edge in SiC"}, "standard_errors": {}, "definitions": {"valence_offset_eV": "The film's valence edge less the substrate's.", "conduction_offset_eV": "The film's conduction edge less the substrate's.", "work_of_separation_J_per_m2": "The energy to part the interface into two relaxed slabs, with the film still strained.", "shortest_distance_across_A": "The shortest distance between an atom of the substrate and one of the film.", "interface_dipole_eV": "How far joining raises the film's levels against the substrate's, from where a common vacuum level puts them."}, "search": ["the learned potential PET-MAD, with D3's dispersion, relaxed 32 placings, and has a work of separation of 1.67 J/m² for this one", "SiC ends, before relaxing and in one cell of its face, in SiC, SiC at 1.5 Å", "YF₃ ends, before relaxing and in one cell of its face, in F₂, Y₂F₂ at 1.3 Å, F₂ at 2.6 Å"], "other_endings": [], "bonding": "shortest distance across 1.76 Å (F–Si, the film's atom first); contacts within 1.17 times their covalent radii and 0.7 Å of both atoms' shortest: F–Si 7.5 per nm² at 1.76–1.80 Å, Y–C 7.5 per nm² at 2.80–2.93 Å", "structure": {"cell_A": [[0.0, 4.35, 0.0], [-6.152, 0.0, 0.0], [0.0, 0.0, 51.84]], "symbols": "Si C Si C Si C Si C Si C Si C Si C Si C Si C Si C Si C Si C Si C Si C Si C Si C Si C Si C Si C Si C Si C Si C Si C Si C F F Y Y F F F F F F Y Y F F F F F F Y Y F F F F F F Y Y F F F F F F Y Y F F F F F F Y Y F F F F", "substrate_atoms": 48, "positions_from_the_learned_potential_A": [[-1.54, 1.95, 7.05], [-3.08, 1.13, 6.81], [-3.08, 0.0, 8.28], [-1.54, 3.29, 8.32], [-1.54, 2.17, 9.89], [-3.08, 1.08, 9.86], [-3.08, 0.0, 11.4], [-1.54, 3.27, 11.41], [-1.54, 2.18, 12.94], [-3.08, 1.09, 12.94], [-3.08, 0.0, 14.48], [-1.54, 3.26, 14.48], [-1.54, 2.18, 16.02], [-3.08, 1.09, 16.02], [-3.08, 0.0, 17.56], [-1.54, 3.26, 17.56], [-1.54, 2.18, 19.1], [-3.08, 1.09, 19.08], [-3.08, 4.35, 20.61], [-1.54, 3.26, 20.63], [-1.54, 2.17, 22.2], [-3.07, 1.1, 22.14], [-3.06, 4.22, 23.52], [-1.54, 3.23, 23.74], [-4.62, 1.95, 7.05], [-0.0, 1.13, 6.81], [-0.0, 0.0, 8.28], [-4.62, 3.29, 8.32], [-4.62, 2.17, 9.89], [-0.0, 1.08, 9.86], [-0.0, 0.0, 11.4], [-4.62, 3.27, 11.41], [-4.61, 2.18, 12.94], [0.0, 1.09, 12.94], [-6.15, 0.0, 14.48], [-4.61, 3.26, 14.48], [-4.61, 2.18, 16.02], [-6.15, 1.09, 16.02], [-6.15, 0.0, 17.56], [-4.61, 3.26, 17.56], [-4.61, 2.18, 19.1], [-6.15, 1.09, 19.09], [-6.15, 4.35, 20.62], [-4.61, 3.26, 20.64], [-4.61, 2.18, 22.23], [-0.01, 1.1, 22.16], [-0.02, 4.17, 23.51], [-4.61, 3.33, 23.7], [-1.34, 2.71, 45.03], [-4.42, 3.71, 45.03], [-0.03, 3.98, 43.74], [-3.11, 2.44, 43.74], [-2.19, 0.4, 43.79], [-5.27, 1.68, 43.79], [-4.37, 3.73, 42.4], [-1.29, 2.69, 42.4], [-0.27, 0.49, 41.56], [-3.34, 1.58, 41.56], [-4.6, 0.2, 40.25], [-1.52, 1.87, 40.25], [-2.44, 3.92, 40.24], [-5.51, 2.5, 40.24], [-3.36, 1.6, 38.95], [-0.28, 0.47, 38.95], [-1.29, 2.66, 38.07], [-4.37, 3.77, 38.07], [-0.05, 4.06, 36.77], [-3.13, 2.38, 36.77], [-2.21, 0.33, 36.78], [-5.28, 1.75, 36.77], [-4.37, 3.78, 35.48], [-1.29, 2.65, 35.48], [-0.28, 0.48, 34.6], [-3.36, 1.6, 34.6], [-4.59, 0.19, 33.31], [-1.52, 1.87, 33.31], [-2.44, 3.92, 33.3], [-5.52, 2.5, 33.3], [-3.36, 1.6, 32.01], [-0.28, 0.47, 32.01], [-1.29, 2.66, 31.13], [-4.37, 3.77, 31.13], [-0.07, 4.07, 29.86], [-3.13, 2.37, 29.86], [-2.22, 0.33, 29.8], [-5.28, 1.76, 29.79], [-4.36, 3.82, 28.57], [-1.29, 2.63, 28.54], [-0.3, 0.48, 27.59], [-3.36, 1.67, 27.54], [-4.57, 0.13, 26.46], [-1.51, 1.98, 26.3], [-2.41, 3.92, 26.54], [-5.53, 2.53, 26.47], [-3.15, 1.05, 24.87], [-0.08, 0.76, 24.99]], "relaxed_positions_A": [[-1.54, 1.95, 7.05], [-3.08, 1.13, 6.81], [-3.08, 0.0, 8.28], [-1.54, 3.29, 8.32], [-1.54, 2.17, 9.89], [-3.08, 1.08, 9.86], [-3.08, 0.0, 11.4], [-1.54, 3.27, 11.41], [-1.54, 2.18, 12.94], [-3.08, 1.09, 12.94], [-3.08, 0.0, 14.48], [-1.54, 3.26, 14.48], [-1.54, 2.18, 16.02], [-3.08, 1.09, 16.02], [-3.08, 0.0, 17.56], [-1.54, 3.26, 17.56], [-1.54, 2.17, 19.1], [-3.08, 1.09, 19.09], [-3.08, 4.34, 20.61], [-1.54, 3.26, 20.64], [-1.54, 2.17, 22.2], [-3.07, 1.09, 22.15], [-3.06, 4.23, 23.53], [-1.54, 3.23, 23.76], [-4.62, 1.95, 7.05], [-0.0, 1.13, 6.81], [-0.0, 0.0, 8.28], [-4.62, 3.29, 8.32], [-4.62, 2.17, 9.89], [-0.0, 1.08, 9.86], [-0.0, 0.0, 11.4], [-4.62, 3.27, 11.41], [-4.61, 2.18, 12.94], [0.0, 1.09, 12.94], [-6.15, 0.0, 14.48], [-4.61, 3.26, 14.48], [-4.61, 2.18, 16.02], [-6.15, 1.09, 16.02], [-6.15, 0.0, 17.56], [-4.61, 3.26, 17.56], [-4.61, 2.17, 19.1], [-6.15, 1.09, 19.1], [-6.15, 4.34, 20.62], [-4.61, 3.25, 20.65], [-4.61, 2.17, 22.25], [-0.01, 1.1, 22.18], [-0.02, 4.18, 23.52], [-4.6, 3.32, 23.74], [-1.36, 2.71, 45.01], [-4.44, 3.7, 45.02], [-0.05, 3.98, 43.73], [-3.13, 2.44, 43.73], [-2.21, 0.39, 43.77], [-5.29, 1.68, 43.78], [-4.39, 3.73, 42.39], [-1.31, 2.69, 42.39], [-0.29, 0.49, 41.55], [-3.36, 1.57, 41.55], [-4.62, 0.2, 40.24], [-1.54, 1.87, 40.24], [-2.46, 3.92, 40.23], [-5.53, 2.5, 40.22], [-3.38, 1.59, 38.93], [-0.3, 0.47, 38.94], [-1.31, 2.65, 38.06], [-4.39, 3.77, 38.06], [-0.07, 4.06, 36.76], [-3.14, 2.38, 36.76], [-2.23, 0.32, 36.76], [-5.3, 1.75, 36.76], [-4.39, 3.77, 35.46], [-1.31, 2.65, 35.46], [-0.3, 0.47, 34.59], [-3.38, 1.59, 34.59], [-4.61, 0.19, 33.29], [-1.54, 1.87, 33.29], [-2.46, 3.92, 33.29], [-5.53, 2.5, 33.29], [-3.38, 1.59, 31.99], [-0.3, 0.47, 32.0], [-1.31, 2.65, 31.12], [-4.39, 3.77, 31.12], [-0.08, 4.06, 29.82], [-3.14, 2.37, 29.82], [-2.22, 0.33, 29.82], [-5.29, 1.75, 29.8], [-4.36, 3.82, 28.58], [-1.3, 2.63, 28.55], [-0.29, 0.48, 27.61], [-3.38, 1.67, 27.54], [-4.58, 0.11, 26.44], [-1.53, 2.0, 26.27], [-2.42, 3.93, 26.58], [-5.56, 2.53, 26.52], [-3.15, 1.06, 24.89], [-0.08, 0.76, 25.02]], "largest_force_eV_per_A": 0.09}, "run_times": ["structure search with the learned potential PET-MAD and D3 (96 atoms): 193 s on 16 vCPUs (AMD EPYC).", "r²SCAN+rVV10 potentials and edges of a bulk crystal in our DFT code, 2 runs (2 to 16 atoms): 5 to 6 s each on 16 vCPUs (AMD EPYC, Intel Xeon).", "HSE06 band edges of a bulk crystal in our DFT code, 2 runs (2 to 16 atoms): 8 to 9 s each on 16 vCPUs (Intel Xeon).", "r²SCAN+rVV10 relaxation of a slab in our DFT code, 3 runs (48 to 96 atoms): 25 to 435 s each on 16 vCPUs (AMD EPYC).", "r²SCAN+rVV10 single point of a slab in our DFT code, 3 runs (48 to 96 atoms): 13 to 66 s each on 16 vCPUs (AMD EPYC)."]}